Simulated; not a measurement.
{"formula": "LaYPd4Si4", "space_group": "P4/mmm", "property": "orbital make-up of the electronic states", "method": {"name": "r²SCAN, with Löwdin's projections of the states", "program": "our DFT code", "known_error": "In our tests on 61 crystals, our DFT code and VASP agreed within 0.05 eV on a centre and 1 point on a share nine times in ten, but another choice of orbitals often changes a share by 10 to 60% of itself, and typically moves a centre by 0.1 eV, or by 0.3 for an early metal's d and 0.7 for a metal's p."}, "notes": ["Our DFT code projects the states on free atoms' orbitals, made orthogonal by Löwdin's method, and our own script averages over energy, so counts and shares are approximate.", "A shell's centre is the mean energy of the middle 80% of its filled states, over all its element's atoms, and its marks are the means around their 10% and 90% points. Its count includes its share of the bonds, so a formally empty shell has one too.", "Energies are from the Fermi level, and states are counted down to −12 eV, or −17 for La 5d, Y 4d and Si 3p. A shell may have gaps between its marks, so its centre is a mean and needn't be a level. Weight in a distant band can pull a mark far out, and the centre too.", "Densities of states are of both spins, and are converged to about 5%, except beside narrow peaks and in dips. Those at the Fermi level are averaged over about 0.1 eV, so beside a steep edge they take in its tail.", "The rest of the states lies in shells that aren't named, such as most elements' outer s, or in no orbital, as between the atoms. Most metals' empty p shells aren't projected on, so their neighbours' counts and shares take in part of that weight.", "The d shells of La and Y are wide enough to take in part of the neighbours' states, so their weight in the filled states and at the Fermi level can be too high.", "The f shell of La is empty in the free atom, so its count is mixed in from other states, and its weight in the filled states and at the Fermi level depends much on the projection."], "values": {"filled_shells": {"La 5d": {"electrons_per_atom": 2.2, "centre_eV": -2.62, "lower_mark_eV": -7.8, "upper_mark_eV": -0.3}, "La 4f": {"electrons_per_atom": 0.2, "centre_eV": -2.34, "lower_mark_eV": -5.9, "upper_mark_eV": -0.3}, "Y 4d": {"electrons_per_atom": 2.0, "centre_eV": -2.59, "lower_mark_eV": -7.5, "upper_mark_eV": -0.3}, "Pd 4d": {"electrons_per_atom": 9.3, "centre_eV": -3.81, "lower_mark_eV": -5.5, "upper_mark_eV": -1.9}, "Si 3p": {"electrons_per_atom": 2.9, "centre_eV": -3.47, "lower_mark_eV": -6.6, "upper_mark_eV": -0.6}}, "states_at_the_fermi_level_per_eV_per_atom": 0.46, "mean_states_per_eV_per_atom_in_ranges_from_the_fermi_level": {"−1.5 to 0 eV": 0.58, "−0.3 to 0 eV": 0.5, "0 to 0.3 eV": 0.42, "0 to 1.5 eV": 0.33}, "shares_at_the_fermi_level_percent": {"Si 3p": 31, "Pd 4d": 28, "La 5d": 14, "Y 4d": 13, "La 4f": 2, "the rest": 13}, "states_at_the_fermi_level_per_eV_per_atom_of_its_element": {"La 5d": 0.63, "La 4f": 0.077, "Y 4d": 0.58, "Pd 4d": 0.32, "Si 3p": 0.35}}, "structure": {"cell": {"a": 4.22, "c": 9.91}, "sites": [["La", "1a", 0, 0, 0], ["Y", "1d", 0.5, 0.5, 0.5], ["Pd", "4i", 0, 0.5, 0.2559], ["Si", "2g", 0, 0, 0.3824], ["Si", "2h", 0.5, 0.5, 0.122]], "relaxed_in": "r²SCAN", "starting_structure": "a guess, made by putting other elements into another crystal's structure, and relaxing or resizing it with learned potentials"}, "ground_state": {"method": "r²SCAN", "program": "our DFT code", "energy_above_hull_meV_per_atom": 3, "magnetic_order": "none"}, "notes_on_the_results": {"notes": ["Within 1.5 eV of the Fermi level the density of states, per eV and atom and averaged over about 0.1 eV, is highest (0.91) at −0.55 eV. It stays above half of that from −0.93 to +0.08 eV. Within 1.5 eV of the Fermi level it is lowest (0.22) at the upper end of that range."]}, "run_times": {"this_property": ["Our DFT code, r²SCAN single point with density of states (10 atoms, 324 k-points, 1,792-point k-mesh for the density of states): 15 s on 16 vCPUs (AMD EPYC)."]}}